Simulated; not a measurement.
{"property": "structure and energy of a dislocation's core", "host": "InN", "host_structure": "wurtzite", "dislocation": "basal 30° Shockley partial", "burgers_vector": "1/3⟨1-100⟩, 2.05 Å long", "line": "⟨11-20⟩", "glide_plane": "(0001)", "form": "glide set, unreconstructed", "series": "The basal 30° Shockley partial by host and by form, and the dislocations of InN.", "cell": "A periodic cell of 288 atoms, 7.1 Å long along the line, has two straight dislocations of opposite sign, joined by a ribbon of I2 stacking fault. Each lies 17 Å from the nearest other, and the cell was strained to cancel its mean stress, except along the line. The two cores are chemically unlike, and can carry opposite charges, which shifts each one's electrostatic potential.", "method": "Plane-wave PAW DFT, at 0 K, with no vibrations or spin–orbit coupling. Every run has a cutoff of 330 eV (the middle of its fade, and below the program's default for many elements) and Gaussian smearing of 0.01 eV. r²SCAN relaxed the structures, at its own lattice. The values in HSE06 and LAK are single points on those, scaled for LAK to its own volume. Each supercell's energy follows the DFT code's search for lower electronic states, magnetic ones included. Forces are under 0.005 eV/Å on a 1×1×2 k-mesh that is shifted by a quarter step. The final energies and bands are on Γ-centred meshes, of 1×1×6 in r²SCAN and LAK, and 1×1×4 in HSE06.", "search": "Classical potentials, fitted to other crystals of this sort or to this one, relaxed 718 starts from elasticity, some after heating. DFT relaxed 3 of their low or well-known forms. The learned potential PET-MAD then relaxed 320 random leaps from the lowest, and DFT relaxed 2 of its other forms. Only neutral, stoichiometric cells of this period were tried.", "definition": "Energies are for each Å of one dislocation, as the mean of the two. The excess is over the same atoms in the perfect crystal, and depends on this cell. The core's energy is that less the array's anisotropic elastic energy and the fault's, such that a lone dipole of width d along x has 2 E_core + 2 K ln(d/b) + γd. So it depends on the choice of b as the core's radius. The excess volume is the cell's over the crystal's for the same atoms, at the crystal's length along the line. Forms are compared by the core's energy, with r²SCAN's elastic and fault energies in every method.", "known_errors": "This kind of calculation missed its check against measurements. Only 4 of 11 HSE06 level depths were within a factor of 1.5 (median error 61%), and those of partials in CdTe, ZnSe and GaN, which charge each other in these cells, were 680–850% too deep. r²SCAN matched 9 of 11 imaged forms, no better than guessing, missing AlN's edge and GaN's mixed core. Two spacings in CdTe were 1% and 11% too wide. Energies and bond lengths are unchecked. For the lowest forms of 12 partials and Lomer dislocations, a cell with 1.8 times the atoms changed the core's energy by 0.005 eV/Å (2%) on average, and the array's HSE06 gap by 0.05 eV (5%). Split and metallic cores can change several times as much. In 19 random cases, twice as many leaps from another seed found a lower form twice, by up to 0.015 eV/Å (4%), and once missed the first search's, by 0.07 eV/Å (12%). In 58 tests of r²SCAN, PBEsol and RPBE on small cells, these settings gave forces within 0.5% of those at 600 eV with the default cores.", "doubts": ["Some of these results are doubtful; see the notes after them."], "excess_energy_eV_per_ang": {"r²SCAN": 0.546, "HSE06": 0.596, "LAK": 0.554}, "agreement": "They span 0.050 eV/Å, or 9% of their mean size.", "in_r²SCAN": {"core_energy_eV_per_ang": 0.282, "elastic_energy_eV_per_ang": 0.221, "prefactor_K_eV_per_ang": 0.128, "fault_energy_mJ_per_m2": 84, "excess_volume_ang3_per_ang": 1.6, "crystal": {"lattice_ang": {"a": 3.548, "c": 5.722}, "stiffness_GPa": {"C11": 223, "C12": 110, "C13": 91, "C33": 228, "C44": 51}}}, "forms": {"energy_over_r²SCAN's_lowest_form_eV_per_ang": {"glide set, unreconstructed": {"r²SCAN": 0.0, "HSE06": 0.0, "LAK": 0.0}, "N core: shuffle set, without the glide set's core column; In core: another bonding, which relaxed from the start 'shuffle set, without the glide set's core column'": {"r²SCAN": 0.459, "HSE06": 0.449, "LAK": 0.443}}, "agreement": "No method puts another form more than 0.005 eV/Å below r²SCAN's lowest.", "starts_that_gave_no_form_of_their_own": {"glide set, with its core atoms paired along the line": "It became like the form: glide set, unreconstructed."}}, "Kohn_Sham_levels": {"about": "In eV above the perfect crystal's valence edge, as the potential at the atoms farthest from the cores places it, and at the mesh's k-points. They include the shifts from the array's strain and its fault. Where has_gap is false, bands overlap or are partly filled. bands has up to four filled and four empty ones that reach into the gap (in a magnetic cell each is one spin's), each as its lowest and highest level, its filling, and at its end nearest mid-gap its shares within 2.3 bonds of the In core and the N core (where an even spread gives 0.11).", "r²SCAN": {"crystal's_gap": 0.08, "highest_filled_level": 0.78, "lowest_empty_level": 0.84, "has_gap": false, "sum_of_the_moments'_sizes_muB": 1.01}, "HSE06": {"crystal's_gap": 0.68, "highest_filled_level": 1.48, "lowest_empty_level": 1.48, "has_gap": false, "sum_of_the_moments'_sizes_muB": 0.8, "bands": [[-0.01, 0.26, 1.0, 0.01, 0.52], [0.06, 0.46, 1.0, 0.01, 0.83], [0.52, 1.4, 1.0, 0.0, 0.94], [0.53, 2.33, 0.25, 0.19, 0.11], [0.79, 1.48, 0.75, 0.43, 0.04]]}, "LAK": {"crystal's_gap": 0.23, "highest_filled_level": 0.88, "lowest_empty_level": 0.94, "has_gap": false, "sum_of_the_moments'_sizes_muB": 1.0}}, "structure_in_r²SCAN": {"about": "z is along the line, and y normal to (0001). The atoms nearest to a core are given as element, x, y and z in Å from its middle, and Löwdin charge in e (less the cell's mean). Atoms count as bonded within 1.2 times the crystal's bond, and like ones that share no unlike neighbour within 1.22 times their covalent radii's sum and 1.4 bonds (1.5 if both lack a neighbour). A core is named after the element of most of its oddly bonded atoms.", "cell_ang": [[18.93, -17.2, 0.64], [18.05, 17.2, -0.86], [0.0, 0.0, 7.1]], "In core": {"period_ang": 3.55, "in_7.10_ang_of_line": {"rings_of_3_4_5_or_7_atoms": {}, "atoms_without_their_four_usual_neighbours": {"In bonded to 3 N": 2}}, "shortest_and_longest_bonds_ang": {"In–N": [2.08, 2.25]}, "least_and_greatest_bond_angle_deg": [96, 130], "least_and_greatest_Voronoi_volume_percent_over_the_crystal's": [-2.2, 16.9], "electron's_potential_energy_around_it_over_the_far_atoms'_eV": -0.29, "atoms": ["In -0.16 0.10 3.19 0.83", "In -0.16 0.10 6.74 0.83", "N 1.67 -0.77 6.26 -0.86", "N 1.67 -0.77 2.71 -0.86", "N -2.00 -0.78 3.61 -0.87", "N -2.00 -0.78 0.06 -0.87", "N -0.15 2.21 6.75 -0.89", "N -0.15 2.21 3.20 -0.89", "In 2.77 -0.02 4.53 0.87", "In 2.77 -0.02 0.98 0.87", "In 0.89 2.92 1.42 0.88", "In 0.89 2.92 4.97 0.88", "In -3.10 -0.06 1.81 0.88", "In -3.10 -0.06 5.36 0.88", "In 1.40 -2.95 2.40 0.88", "In 1.40 -2.95 5.95 0.88", "In -1.80 -2.98 0.32 0.89", "In -1.80 -2.98 3.87 0.89", "N 2.87 2.12 4.75 -0.89", "N 2.87 2.12 1.21 -0.89", "N 0.29 -3.56 4.16 -0.88", "N 0.29 -3.56 0.61 -0.88", "In -2.21 2.88 3.40 0.89", "In -2.21 2.88 6.95 0.89", "N -3.16 2.10 5.19 -0.89", "N -3.16 2.10 1.64 -0.89"]}, "N core": {"period_ang": 3.55, "in_7.10_ang_of_line": {"rings_of_3_4_5_or_7_atoms": {}, "atoms_without_their_four_usual_neighbours": {"N bonded to 3 In": 2}}, "shortest_and_longest_bonds_ang": {"In–N": [2.08, 2.22]}, "least_and_greatest_bond_angle_deg": [95, 131], "least_and_greatest_Voronoi_volume_percent_over_the_crystal's": [-3.8, 15.7], "electron's_potential_energy_around_it_over_the_far_atoms'_eV": 0.16, "atoms": ["N 0.18 -0.08 3.91 -0.79", "N 0.18 -0.08 0.36 -0.79", "In -1.64 0.77 4.43 0.90", "In -1.64 0.77 0.88 0.90", "In 2.02 0.79 3.47 0.91", "In 2.02 0.79 7.01 0.91", "In 0.16 -2.18 0.31 0.91", "In 0.16 -2.18 3.86 0.91", "N -2.72 0.06 2.61 -0.88", "N -2.72 0.06 6.16 -0.88", "N -0.86 -2.87 5.65 -0.89", "N -0.86 -2.87 2.10 -0.89", "N 3.09 0.11 5.27 -0.89", "N 3.10 0.11 1.72 -0.89", "N -1.39 2.93 1.18 -0.88", "N -1.39 2.93 4.73 -0.88", "N 1.81 2.96 3.23 -0.88", "N 1.81 2.96 6.78 -0.88", "In -2.85 -2.09 2.34 0.89", "In -2.85 -2.09 5.89 0.89", "In -0.28 3.56 2.98 0.89", "In -0.28 3.56 6.53 0.89", "N 2.21 -2.82 3.66 -0.90", "N 2.21 -2.82 0.12 -0.90", "In 3.17 -2.06 1.88 0.90", "In 3.17 -2.06 5.43 0.90"]}}, "notes_on_the_results": {"doubts": ["In r²SCAN this cell has little or no gap, so its energy and structure may depend on the few k-points along the line, and a hybrid's gap or moments there can be false."]}, "run_times": ["r²SCAN relaxations of a clean dipole's atoms and cell, in the DFT code, 4 runs (284 to 288 atoms): 717 to 3,334 s each on 16 vCPUs (AMD EPYC).", "r²SCAN single point of a clean dipole, with a search for lower electronic states, in the DFT code (288 atoms): 81 s on one H200.", "HSE06 single point of a clean dipole, with a search for lower electronic states, in the DFT code (288 atoms): 48 s on one H200.", "LAK single point of a clean dipole, with a search for lower electronic states, in the DFT code (288 atoms): 76 s on one H100.", "r²SCAN relaxations of the stacking fault alone, in the DFT code (12 atoms): 63 s on 8 vCPUs (AMD EPYC).", "a search for other forms of the cores, with the learned potential PET-MAD, 2 runs (284 to 288 atoms): 470 to 516 s each on 16 vCPUs (AMD EPYC, Intel Xeon).", "r²SCAN single point of the perfect supercell, with a search for lower electronic states, in the DFT code (288 atoms): 21 s on one H200.", "HSE06 single point of the perfect supercell, with a search for lower electronic states, in the DFT code (288 atoms): 36 s on one H200.", "LAK single point of the perfect supercell, with a search for lower electronic states, in the DFT code (288 atoms): 23 s on one H200."]}